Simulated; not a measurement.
{"material": "amorphous Si₉₅Ti₅ oxide", "family": "silicate, aluminate and oxynitride glasses", "design": {"Al": 0, "Mg": 0, "Sr": 0, "La": 0, "Y": 0, "Sc": 0, "Ta": 0, "Ti": 5, "nitrogen": 0}, "nominal_atomic_percent": {"Si": 31.67, "Ti": 1.67, "O": 66.67}, "method": "One small cell of this glass, which a learned potential quenched from the melt. r²SCAN in the DFT code relaxed the atoms without spin, in a cell whose volume the potential had set, and HSE06 was run on the result. A gap lies between a cell's highest filled and lowest empty levels at Γ, so tail and defect states count. The formation energy is from the elements' crystals and O₂ and N₂ molecules, with no correction. The quench is many orders of magnitude faster than any real melt's, and the glass has no hydrogen or pores, so a deposited film may be denser or lighter. This composition may crystallise or unmix when it is really melted.", "check_against_measurements": "None of these values has been checked against measurements.", "atoms_in_the_cell": {"O": 54, "Si": 26, "Ti": 1}, "shows_crystalline_order": false, "formation_energy_ev_per_atom": -2.916, "r2scan_gap_ev": 4.407, "hse06_gap_ev": 5.798, "relaxation": {"converged": true, "steps": 7, "energy_change_ev": -0.068, "largest_force_left_ev_per_angstrom": 0.034}, "structure_from_the_learned_potential": {"cubic_cell_side_angstrom": 10.771, "positions_angstrom": {"O": [[5.779, 5.874, 3.581], [4.45, 2.232, 0.209], [1.54, 9.22, 4.395], [7.416, 6.663, 1.598], [0.3, 0.514, 3.242], [8.883, 2.306, 9.381], [0.901, 4.609, 5.543], [6.3, 0.037, 2.472], [7.419, 0.407, 10.734], [8.069, 9.785, 5.46], [9.758, 7.125, 0.818], [2.432, 7.648, 0.081], [4.16, 9.366, 4.341], [6.432, 2.084, 8.821], [1.072, 6.571, 2.18], [7.31, 8.92, 7.76], [4.467, 0.455, 9.028], [9.416, 7.441, 8.369], [9.834, 8.972, 3.717], [5.623, 8.2, 2.328], [5.156, 3.789, 2.158], [10.341, 2.626, 7.096], [9.553, 5.41, 2.893], [5.208, 3.778, 4.956], [2.783, 4.967, 0.278], [6.166, 0.335, 6.911], [8.245, 9.236, 1.615], [5.473, 4.684, 7.564], [1.249, 3.039, 9.796], [2.72, 6.898, 4.971], [3.086, 8.062, 2.59], [0.064, 4.716, 0.634], [4.156, 6.467, 9.145], [1.462, 5.705, 9.253], [7.577, 7.648, 4.072], [3.206, 4.821, 6.441], [7.777, 8.23, 10.201], [9.21, 3.875, 5.11], [0.096, 1.478, 0.803], [0.9, 9.177, 1.797], [10.03, 2.933, 2.86], [4.205, 10.392, 0.913], [9.499, 7.498, 5.819], [8.703, 0.912, 2.192], [7.029, 2.894, 0.486], [4.439, 2.383, 7.07], [6.831, 6.45, 8.674], [9.788, 5.195, 7.252], [8.76, 0.459, 7.489], [0.161, 0.834, 8.956], [1.04, 6.79, 6.897], [2.315, 0.737, 10.429], [7.434, 3.807, 3.349], [5.508, 4.658, 10.296]], "Si": [[9.03, 4.0, 3.528], [3.91, 0.75, 10.548], [5.514, 5.545, 8.933], [0.938, 1.497, 10.214], [4.564, 3.913, 6.464], [7.835, 7.72, 8.696], [7.569, 10.277, 6.917], [10.194, 1.469, 2.251], [2.814, 6.292, 10.028], [0.435, 9.677, 3.294], [5.484, 3.432, 0.605], [8.304, 7.814, 0.869], [2.9, 8.339, 4.218], [5.331, 1.304, 7.927], [10.174, 6.763, 7.102], [1.839, 7.867, 1.573], [1.313, 4.51, 10.401], [8.745, 8.476, 4.78], [7.464, 1.898, 10.053], [10.451, 5.922, 1.656], [1.982, 5.794, 5.966], [6.595, 7.085, 2.934], [9.716, 1.574, 8.172], [10.302, 4.027, 6.266], [5.888, 4.263, 3.542], [7.621, 10.719, 1.534]], "Ti": [[4.814, 9.741, 2.562]]}}, "structure_relaxed_by_dft": {"cubic_cell_side_angstrom": 10.771, "positions_angstrom": {"O": [[5.777, 5.904, 3.552], [4.466, 2.222, 0.216], [1.558, 9.207, 4.38], [7.459, 6.66, 1.599], [0.327, 0.514, 3.219], [8.899, 2.309, 9.398], [0.9, 4.602, 5.539], [6.293, 0.017, 2.484], [7.432, 0.425, 10.762], [8.066, 9.802, 5.483], [9.796, 7.132, 0.826], [2.413, 7.648, 0.074], [4.184, 9.326, 4.311], [6.44, 2.076, 8.839], [1.082, 6.543, 2.179], [7.32, 8.928, 7.78], [4.441, 0.478, 9.018], [9.407, 7.402, 8.364], [9.839, 8.997, 3.74], [5.645, 8.2, 2.233], [5.163, 3.799, 2.154], [10.33, 2.632, 7.102], [9.563, 5.407, 2.905], [5.205, 3.821, 4.946], [2.761, 4.981, 0.304], [6.156, 0.331, 6.929], [8.246, 9.225, 1.637], [5.482, 4.705, 7.558], [1.269, 3.041, 9.813], [2.716, 6.884, 4.965], [3.085, 8.041, 2.58], [0.045, 4.704, 0.638], [4.121, 6.45, 9.131], [1.44, 5.702, 9.275], [7.558, 7.692, 4.062], [3.202, 4.827, 6.465], [7.819, 8.242, 10.203], [9.218, 3.838, 5.093], [0.041, 1.462, 0.772], [0.892, 9.151, 1.804], [10.038, 2.932, 2.829], [4.196, 10.394, 0.916], [9.472, 7.481, 5.813], [8.69, 0.902, 2.246], [7.036, 2.911, 0.49], [4.471, 2.401, 7.061], [6.807, 6.473, 8.71], [9.765, 5.183, 7.221], [8.743, 0.471, 7.521], [0.178, 0.846, 8.934], [1.021, 6.788, 6.878], [2.304, 0.739, 10.462], [7.435, 3.837, 3.341], [5.48, 4.645, 10.283]], "Si": [[9.033, 3.99, 3.512], [3.908, 0.747, 10.551], [5.496, 5.552, 8.935], [0.936, 1.498, 10.207], [4.573, 3.932, 6.464], [7.842, 7.72, 8.703], [7.562, 10.287, 6.938], [10.188, 1.449, 2.25], [2.796, 6.287, 10.036], [0.449, 9.675, 3.296], [5.487, 3.427, 0.602], [8.339, 7.816, 0.865], [2.91, 8.32, 4.203], [5.333, 1.314, 7.937], [10.159, 6.747, 7.087], [1.835, 7.848, 1.572], [1.305, 4.511, 10.417], [8.738, 8.497, 4.796], [7.478, 1.91, 10.068], [10.459, 5.91, 1.662], [1.976, 5.79, 5.965], [6.615, 7.104, 2.907], [9.714, 1.58, 8.181], [10.304, 4.016, 6.251], [5.886, 4.29, 3.529], [7.622, 10.714, 1.551]], "Ti": [[4.824, 9.72, 2.539]]}}, "run_times": ["a learned potential's quench at 7 K/ps in LAMMPS, 4 melts to a run, 4 runs (399 atoms): 3,412 to 3,499 s each on 4 vCPUs (AMD EPYC).", "a learned potential's quench of 6 small cells in LAMMPS (81 atoms): 179 s on 4 vCPUs (AMD EPYC).", "r²SCAN relaxation (81 atoms): 34 s on 16 vCPUs (AMD EPYC).", "r²SCAN single point, 6 runs (81 atoms): 9 to 15 s each on 16 vCPUs (AMD EPYC).", "HSE06 single point, 6 runs (81 atoms): 16 to 50 s each on 16 vCPUs (AMD EPYC).", "r²SCAN relaxation, 5 runs (81 atoms): 27 to 73 s each on 16 vCPUs (AMD EPYC, Intel Xeon)."]}